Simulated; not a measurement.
{"formula": "KNpF8", "space_group": "P4/nmm", "property": "Bader charges", "method": {"name": "r²SCAN, with Bader's analysis of the density", "program": "our DFT code", "known_error": "In our tests on over 100 crystals, our DFT code's and VASP's mean charges of an element differed by 0.01 e in the median, and by about 0.3 e at most, in perchlorates, where our DFT code's match a calculation with all the electrons."}, "notes": ["A Bader charge is not an oxidation state: in a salt it's usually smaller, and in an alloy it also counts how the atoms share the space.", "Our own script averages the atoms' charges, and gives any maximum of the density on a bond between two like atoms of a non-metal or metalloid to those atoms.", "The values leave out spin–orbit coupling.", "The remaining notes are on the crystal's structure and ground state.", "Where empty 5f levels set the gap, that in r²SCAN can be far narrower than a hybrid functional's, and we haven't tested it against measurement.", "With spin–orbit coupling a gap in r²SCAN is usually too narrow, so it needn't be nearer the real one than the gap without."], "values": {"mean_charges_e": {"K": 0.94, "Np": 3.3, "F": -0.53}, "mean_basin_volumes_Å3": {"K": 19.9, "Np": 12.1, "F": 14.2}}, "structure": {"origin_choice": 2, "cell": {"a": 7.464, "c": 5.251}, "sites": [["K", "2a", 0.75, 0.25, 0], ["Np", "2c", 0.25, 0.25, 0.4091], ["F", "8i", 0.25, 0.0187, 0.6233], ["F", "8j", 0.0885, 0.0885, 0.185]], "relaxed_in": "r²SCAN", "starting_structure": "a guess, made by putting other elements into another crystal's structure, and relaxing or resizing it with learned potentials"}, "ground_state": {"method": "r²SCAN", "program": "our DFT code", "energy_above_hull_meV_per_atom": 5, "magnetic_order": "none"}, "run_times": {"this_property": ["Our DFT code, r²SCAN single point with Bader charges (20 atoms, 175 k-points): 55 s on 4 vCPUs (Intel Xeon)."]}}